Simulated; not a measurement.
{"material": "F-43m TiPtGe(100) on Fd-3m ZnRh₂O₄(100)", "family": "junctions of semiconductors and insulators", "design": {"substrate": "ZnRh2O4", "film": "TiPtGe", "fit": 1}, "method": "One abrupt interface between two stoichiometric slabs in vacuum, at 0 K, with the film strained to the substrate. Indices are on the axes of each space group's standard setting. Each crystal was relaxed beforehand in r²SCAN+rVV10 in VASP. The learned potential PET-MAD ranked its faces and endings, and with D3 chose the arrangement, and but for magnetic metals and some other magnets set the film's thinning and inner displacements and each slab's far face, which DFT holds as they are. r²SCAN+rVV10 in our DFT code (PAW, 480 eV, dipole correction) relaxed up to 6 Å on each side of the interface, and the same atoms of each slab alone, for up to three pairs of endings. The values are those of the pair with the highest work of separation less the cost of its two cuts, which is the potential's less what the bare slabs gain in DFT. Band edges are those of the unstrained bulk crystals in HSE06, plus any spin–orbit shift from r²SCAN in VASP, lined up by the atoms' potentials in each slab's middle, and followed to the interface along any field there.", "check_against_measurements": {"summary": "The valence offsets were compared with published measurements on 103 pairs, whatever face was measured, and the conduction offsets on 40, many of them derived from measured gaps. They were 0.91 and 0.93 eV off (root mean square). Half of the valence offsets were within 0.38 eV, but 19 missed by over 1 eV, and the worst by 3.9 eV. Sorted afterwards, those with a face that is said to be made neutral by a partly filled plane, or with a warning of a field, did no better than predicting no change, and those with a gap of over 6 eV were about 1.2 eV off. The work and the dipole are unchecked. About a fifth of the library was added after this comparison: most of its magnets, ordered alloys and semimetals, every crystal of over 24 atoms, and those with Pr, Nd or a noble gas.", "properties": {"valence offset": {"bar": "missed, with a mean error in a change of 0.92 eV, against a bar of 0.35 and 1.76 for predicting no change", "least_change_taken_as_resolved": "0.95 eV"}, "conduction offset": {"bar": "missed, with a mean error in a change of 0.70 eV, against a bar of 0.35 and 1.42 for predicting no change", "least_change_taken_as_resolved": "0.95 eV"}}}, "known_limit": "Our DFT code often warns that a k-mesh, which is shifted off Γ, lacks the crystal's symmetry. For 107 bulk crystals with that warning, the HSE06 gaps were within 0.1 eV of VASP's. Its effect on the slabs is untested.", "warnings": ["Nothing tests how far the two crystals would react in time, or whether this interface could be grown. Other faces, endings or oxygen contents can give very different values."], "caution": "Some of these results are doubtful; see the notes after them.", "substrate": {"formula": "ZnRh2O4", "space_group": "Fd-3m", "lattice_lengths_A": [8.506, 8.506, 8.506], "face": "(100)", "cells_in_the_ending": 1, "outer_planes_before_relaxing": "RhO₂, Zn at 1.1 Å, Rh₂O₄ at 2.2 Å (the cut goes through a plane of Rh₂O₄, and leaves it partly filled, with RhO₂)", "on_the_relaxed_bare_face": "each element's outermost atom lies at a depth of 0.0 Å for O, 0.3 Å for Rh and 1.4 Å for Zn", "hse06_gap_eV": 2.93, "r2scan_rvv10_gap_without_spin_orbit_coupling_eV": 1.38, "spin_orbit_coupling_included": true, "bare_ionisation_energy_eV": 6.65, "bare_electron_affinity_eV": 3.72}, "film": {"formula": "TiPtGe", "space_group": "F-43m", "lattice_lengths_A": [5.937, 5.937, 5.937], "face": "(100)", "cells_in_the_ending": 2, "outer_planes_before_relaxing": "Pt, Ti₂Ge₂ at 1.5 Å, Pt₂ at 3.0 Å", "on_the_relaxed_bare_face": "each element's outermost atom lies at a depth of 0.0 Å for Pt, 1.0 Å for Ge and 1.1 Å for Ti", "note": "The lattice lengths are the unstrained crystal's, and the bare levels the strained film's.", "hse06_gap_eV": 1.5, "r2scan_rvv10_gap_without_spin_orbit_coupling_eV": 1.1, "spin_orbit_coupling_included": true, "bare_ionisation_energy_eV": 4.92, "bare_electron_affinity_eV": 3.41}, "fit": "2 cells of TiPtGe(100) on 1 of ZnRh₂O₄(100), with [001] along [011], in 36.2 Å² and 125 atoms; the film is strained by +1.3% and +1.3% in the plane and −1.4% along its normal", "values": {"valence_offset_eV": 0.89, "conduction_offset_eV": -0.54, "work_of_separation_J_per_m2": 4.14, "shortest_distance_across_A": 1.81, "interface_dipole_eV": -0.84, "alignment": "straddling (type I), with the lower conduction edge in TiPtGe and the higher valence edge in TiPtGe"}, "standard_errors": {}, "definitions": {"valence_offset_eV": "The film's valence edge less the substrate's.", "conduction_offset_eV": "The film's conduction edge less the substrate's.", "work_of_separation_J_per_m2": "The energy to part the interface into two relaxed slabs, with the film still strained.", "shortest_distance_across_A": "The shortest distance between an atom of the substrate and one of the film.", "interface_dipole_eV": "How far joining raises the film's levels against the substrate's, from where a common vacuum level puts them."}, "search": ["the learned potential PET-MAD, with D3's dispersion, relaxed 32 placings, and has a work of separation of 4.22 J/m² for this one", "ZnRh₂O₄ ends, before relaxing and in one cell of its face, in RhO₂, Zn at 1.1 Å, Rh₂O₄ at 2.2 Å (the cut goes through a plane of Rh₂O₄, and leaves it partly filled, with RhO₂)", "TiPtGe(100) is made neutral by a partly filled outer plane, and ends, before relaxing and in 2 cells of its face, in Pt, Ti₂Ge₂ at 1.5 Å, Pt₂ at 3.0 Å"], "other_endings": [], "bonding": "shortest distance across 1.81 Å (Ti–O, the film's atom first); contacts within 1.17 times their covalent radii and 0.7 Å of both atoms' shortest: Ti–O 5.5 per nm² at 1.81–1.83 Å, Ge–Rh 5.5 per nm² at 2.49–2.66 Å, Pt–Zn 2.8 per nm² at 2.71 Å, Pt–Rh 2.8 per nm² at 2.75 Å", "structure": {"cell_A": [[6.014, 0.0, 0.0], [0.0, 6.014, 0.0], [0.0, 0.0, 60.48]], "symbols": "O Rh O Zn O O Rh Rh O O Zn O O Rh Rh O O Zn O O Rh Rh O O Zn O O Rh Rh O O Zn O O Rh Rh O O Zn O O Rh Rh O O Zn O O Rh Rh O O Zn O O Rh Rh O O Zn O O Rh Rh O O Zn O O Rh Rh O O Zn O Rh O Pt Ti Ge Ti Ge Pt Pt Ti Ge Ti Ge Pt Pt Ti Ge Ti Ge Pt Pt Ti Ge Ti Ge Pt Pt Ti Ge Ti Ge Pt Pt Ti Ge Ti Ge Pt Pt Ti Ge Ti Ge Pt Pt Ti Ge Ti Ge Pt", "substrate_atoms": 77, "positions_from_the_learned_potential_A": [[1.67, 3.44, 6.89], [0.31, 4.63, 7.23], [4.83, 5.68, 7.34], [2.68, 2.93, 8.34], [6.01, 1.28, 9.26], [0.01, 4.56, 9.22], [4.53, 5.96, 9.21], [1.45, 5.94, 9.26], [2.99, 4.58, 9.36], [2.98, 1.32, 9.3], [5.99, 2.85, 10.34], [1.64, 0.0, 11.31], [4.38, 0.01, 11.31], [3.0, 1.5, 11.37], [3.01, 4.51, 11.38], [4.38, 3.0, 11.46], [1.62, 3.0, 11.46], [6.0, 6.01, 12.43], [3.01, 4.39, 13.42], [3.01, 1.62, 13.42], [1.5, 3.01, 13.5], [4.51, 3.01, 13.5], [0.0, 1.62, 13.58], [0.0, 4.39, 13.58], [3.01, 0.0, 14.56], [4.63, 3.01, 15.54], [1.39, 3.01, 15.54], [0.0, 4.51, 15.63], [0.0, 1.5, 15.63], [1.39, 0.0, 15.71], [4.63, 0.0, 15.71], [3.01, 3.01, 16.69], [6.01, 1.39, 17.67], [6.01, 4.63, 17.67], [4.51, 0.0, 17.75], [1.5, 0.0, 17.75], [3.01, 4.63, 17.83], [3.01, 1.39, 17.83], [0.0, 3.01, 18.82], [1.62, 0.0, 19.8], [4.39, 0.0, 19.8], [3.01, 1.5, 19.88], [3.01, 4.51, 19.88], [4.39, 3.01, 19.96], [1.62, 3.01, 19.96], [0.0, 0.0, 20.94], [3.01, 4.39, 21.92], [3.01, 1.62, 21.92], [1.5, 3.01, 22.01], [4.51, 3.01, 22.01], [0.0, 1.62, 22.09], [0.0, 4.39, 22.09], [3.01, 0.0, 23.07], [4.63, 3.01, 24.05], [1.39, 3.01, 24.05], [6.01, 4.51, 24.13], [0.0, 1.5, 24.13], [1.39, 0.0, 24.21], [4.63, 0.0, 24.21], [3.01, 3.03, 25.21], [0.0, 1.38, 26.17], [0.0, 4.64, 26.17], [4.51, 6.01, 26.26], [1.51, 6.01, 26.24], [3.02, 4.64, 26.34], [3.0, 1.4, 26.34], [0.09, 3.02, 27.33], [1.64, 0.03, 28.25], [4.41, 6.01, 28.3], [3.04, 1.54, 28.35], [3.0, 4.51, 28.49], [4.42, 3.02, 28.45], [1.69, 3.0, 28.41], [6.0, 6.01, 29.35], [3.35, 1.5, 30.33], [4.94, 2.67, 30.53], [0.07, 4.25, 30.33], [5.06, 2.53, 53.59], [0.68, 0.89, 52.53], [3.46, 0.93, 52.64], [3.41, 4.17, 52.53], [0.64, 4.12, 52.64], [5.05, 5.53, 51.09], [2.05, 2.52, 51.09], [0.55, 4.03, 49.67], [3.55, 4.03, 49.64], [3.54, 1.01, 49.67], [0.54, 1.02, 49.64], [5.05, 2.52, 48.2], [2.04, 5.53, 48.2], [0.54, 1.02, 46.74], [3.55, 1.02, 46.74], [3.55, 4.03, 46.74], [0.54, 4.03, 46.74], [5.05, 5.53, 45.27], [2.04, 2.52, 45.27], [0.54, 4.03, 43.81], [3.55, 4.03, 43.81], [3.55, 1.02, 43.81], [0.54, 1.02, 43.81], [5.05, 2.52, 42.35], [2.04, 5.53, 42.35], [0.54, 1.02, 40.88], [3.55, 1.02, 40.88], [3.55, 4.03, 40.88], [0.54, 4.03, 40.88], [5.05, 5.53, 39.42], [2.04, 2.52, 39.42], [0.54, 4.03, 37.95], [3.55, 4.03, 37.95], [3.55, 1.02, 37.95], [0.54, 1.02, 37.95], [5.05, 2.52, 36.49], [2.04, 5.53, 36.49], [0.54, 1.02, 35.03], [3.55, 1.01, 35.03], [3.56, 4.02, 35.04], [0.55, 4.02, 35.03], [5.07, 5.54, 33.56], [2.05, 2.51, 33.56], [0.51, 4.03, 32.09], [3.59, 3.99, 32.17], [3.54, 1.06, 32.08], [0.44, 1.12, 32.04], [2.14, 5.44, 30.93]], "relaxed_positions_A": [[1.67, 3.44, 6.89], [0.31, 4.63, 7.23], [4.83, 5.68, 7.34], [2.68, 2.93, 8.34], [6.01, 1.28, 9.26], [0.01, 4.56, 9.22], [4.53, 5.96, 9.21], [1.45, 5.94, 9.26], [2.99, 4.58, 9.36], [2.98, 1.32, 9.3], [5.99, 2.85, 10.34], [1.64, 0.0, 11.31], [4.38, 0.01, 11.31], [3.0, 1.5, 11.37], [3.01, 4.51, 11.38], [4.38, 3.0, 11.46], [1.62, 3.0, 11.46], [6.0, 6.01, 12.43], [3.01, 4.39, 13.42], [3.01, 1.62, 13.42], [1.5, 3.01, 13.5], [4.51, 3.01, 13.5], [0.0, 1.62, 13.58], [0.0, 4.39, 13.58], [3.01, 0.0, 14.56], [4.63, 3.01, 15.54], [1.39, 3.01, 15.54], [0.0, 4.51, 15.63], [0.0, 1.5, 15.63], [1.39, 0.0, 15.71], [4.63, 0.0, 15.71], [3.01, 3.01, 16.69], [6.01, 1.39, 17.67], [6.01, 4.63, 17.67], [4.51, 0.0, 17.75], [1.5, 0.0, 17.75], [3.01, 4.63, 17.83], [3.01, 1.39, 17.83], [0.0, 3.01, 18.82], [1.62, 0.0, 19.8], [4.39, 0.0, 19.8], [3.01, 1.5, 19.88], [3.01, 4.51, 19.88], [4.39, 3.01, 19.96], [1.62, 3.01, 19.96], [0.0, 0.0, 20.94], [3.01, 4.39, 21.92], [3.01, 1.62, 21.92], [1.5, 3.01, 22.01], [4.51, 3.01, 22.01], [0.0, 1.62, 22.09], [0.0, 4.39, 22.09], [3.01, 0.0, 23.07], [4.63, 3.01, 24.05], [1.39, 3.01, 24.05], [6.01, 4.51, 24.13], [0.0, 1.5, 24.13], [1.39, 0.0, 24.21], [4.63, 0.0, 24.21], [3.01, 3.02, 25.21], [0.01, 1.37, 26.16], [0.01, 4.63, 26.17], [4.52, 6.01, 26.26], [1.52, 6.0, 26.25], [3.03, 4.62, 26.39], [3.01, 1.38, 26.32], [0.1, 3.01, 27.3], [1.65, 0.02, 28.3], [4.42, 6.03, 28.3], [3.04, 1.53, 28.33], [3.03, 4.48, 28.47], [4.44, 2.99, 28.39], [1.71, 2.99, 28.36], [5.99, 6.12, 29.36], [3.3, 1.56, 30.3], [4.88, 2.76, 30.48], [0.08, 4.31, 30.26], [5.0, 2.58, 53.57], [0.63, 0.94, 52.5], [3.41, 0.99, 52.62], [3.36, 4.22, 52.5], [0.58, 4.18, 52.62], [5.0, 5.58, 51.06], [1.99, 2.58, 51.06], [0.5, 4.09, 49.64], [3.5, 4.08, 49.61], [3.49, 1.07, 49.64], [0.49, 1.08, 49.61], [5.0, 2.58, 48.18], [1.99, 5.58, 48.18], [0.49, 1.07, 46.71], [3.49, 1.07, 46.71], [3.5, 4.08, 46.71], [0.49, 4.08, 46.71], [5.0, 5.58, 45.25], [1.99, 2.58, 45.25], [0.49, 4.08, 43.78], [3.49, 4.08, 43.78], [3.5, 1.07, 43.78], [0.49, 1.07, 43.78], [5.0, 2.58, 42.32], [1.99, 5.58, 42.32], [0.49, 1.07, 40.86], [3.49, 1.07, 40.85], [3.5, 4.08, 40.86], [0.49, 4.08, 40.85], [5.0, 5.58, 39.39], [1.99, 2.58, 39.39], [0.49, 4.08, 37.93], [3.49, 4.08, 37.93], [3.5, 1.07, 37.93], [0.49, 1.07, 37.93], [5.0, 2.58, 36.46], [1.99, 5.58, 36.46], [0.49, 1.08, 35.0], [3.5, 1.07, 35.01], [3.5, 4.08, 35.0], [0.5, 4.08, 35.01], [5.02, 5.59, 33.54], [1.99, 2.56, 33.53], [0.47, 4.11, 32.04], [3.56, 4.02, 32.16], [3.47, 1.08, 32.04], [0.39, 1.18, 31.98], [2.12, 5.46, 30.87]], "largest_force_eV_per_A": 0.073}, "notes_on_the_results": {"warnings": ["Alone, the slab of ZnRh₂O₄ has states deep in its gap, as a face that isn't fully reconstructed does. Its bare levels, the dipole and the work may therefore be far from a real surface's, and so may the line-up where the crystals hardly bond.", "Alone, the slab of TiPtGe has states deep in its gap, as a face that isn't fully reconstructed does. Its bare levels, the dipole and the work may therefore be far from a real surface's, and so may the line-up where the crystals hardly bond.", "The joined cell has next to no gap in r²SCAN, so the offsets depend on how the states there are filled."]}, "run_times": ["structure search with the learned potential PET-MAD and D3 (125 atoms): 363 s on 16 vCPUs (AMD EPYC).", "r²SCAN+rVV10 potentials and edges of a bulk crystal in our DFT code, 2 runs (3 to 14 atoms): 5 to 10 s each on 16 vCPUs (AMD EPYC).", "HSE06 band edges of a bulk crystal in our DFT code, 2 runs (3 to 14 atoms): 8 to 31 s each on 16 vCPUs (AMD EPYC, Intel Xeon).", "r²SCAN+rVV10 relaxation of a slab in our DFT code, 3 runs (48 to 125 atoms): 139 to 1,269 s each on 16 vCPUs (AMD EPYC, Intel Xeon).", "r²SCAN+rVV10 single point of a slab in our DFT code, 3 runs (48 to 125 atoms): 30 to 233 s each on 16 vCPUs (AMD EPYC)."]}